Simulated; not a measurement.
{"property": "ideal tensile strength", "host": "SiC", "host_structure": "zinc-blende", "load": "tension along [1 0 0]", "hydrostatic_pressure_GPa": 8, "series": ["The ideal strength of zinc-blende SiC in tension along [1 0 0], by pressure"], "definition": "The crystal is stretched along [1 0 0], which is z, with its atoms and the other five stresses relaxed. The x axis is along [0 1 0]. The pressure, which is negative in tension, is applied first and kept. Strains are from that state, and stresses are beyond it. The ideal strength is the first peak of the true stress against the engineering strain, along a path that keeps the cell's periodicity and the symmetry that the load leaves. It is an upper bound for a crystal with no defects, and real ones usually fail far below it.", "method": "r²SCAN, PBEsol and RPBE each relaxed the crystal and followed its own path, in VASP 6.6.1 (a patched build), in a cell of 2 atoms with 13,824 k-points and Gaussian smearing of 0.1 eV. All values are from plane waves to 600 eV and the PAW datasets Si and C_GW_new. Stresses were corrected for the basis's Pulay stress. An optimiser of ours relaxed whatever the load's symmetry leaves free, until what was left should change the stress by about 1% or 0.02 GPa, though a point, even the peak, can be some 6% high where the crystal is about to give way. The highest point was then nudged, within that symmetry, and relaxed again more tightly. A fall of under 2% or 0.03 GPa isn't counted as a peak. The peak is the highest calculated point, so its strain can be off by half a step, and its stress can be about 2% low. HSE06 is a single point at r²SCAN's peak, on 343 k-points. Its stress is the slope of its energy along that path, with r²SCAN's change to the finer mesh added, so it only estimates its own peak. The runs had no spin, and at the highest stress a start from parallel moments found no lower state. r²SCAN's path was tested near its highest stress, and further back if it was unstable there. The test took the phonons by finite displacements (Phonopy), at the 16 wavevectors of a supercell of 32 atoms with 108 k-points, and long waves in every direction from the elastic constants under that stress. It misses instabilities at other wavevectors, and any that has healed by that strain. Wavevectors are in the conventional cell's reciprocal vectors. Gaps are those on the k-mesh. There is no spin–orbit coupling, zero-point motion or temperature.", "known_errors": "Values of this sort haven't been checked against measurements. In a sample of cases, a finer k-mesh with less smearing moved most peaks by under 1%, but several metals' by up to 7%. Where a curve pauses, the mesh can also decide whether that pause counts as the first peak, and so change the value severalfold. Single points in a second code, our DFT code, on the same structures gave most peak stresses within 2%, and all over 1 GPa within 6%. Where PBEsol's peak was estimated in the same way as HSE06's, as a test, it missed that functional's own by 1% at the median, but by over 10% in a few cases.", "peak_stress_GPa": {"r2SCAN": 111.2, "PBEsol": 102.9, "RPBE": 98.2, "HSE06": 118.1}, "agreement": "The methods span 19.9 GPa, or 18% of their mean size.", "strain_at_the_peak_percent": {"r2SCAN": 35.0, "PBEsol": 32.5, "RPBE": 32.5}, "how_the_path_ends": {"r2SCAN, PBEsol and RPBE": "The stress passes through a smooth peak."}, "earlier_instability": "In r²SCAN no tested phonon or long wave is clearly unstable at a strain of 30.0%, where the stress is 96% of its highest.", "unstrained_crystal": {"space_group": "F-43m (216)", "conventional_cell_to_which_the_indices_refer": {"r2SCAN": {"a_ang": 4.307}, "PBEsol": {"a_ang": 4.31}, "RPBE": {"a_ang": 4.346}}, "structure_r2SCAN": {"cell_ang": [[2.154, 2.154, 0.0], [0.0, 2.154, 2.154], [2.154, 0.0, 2.154]], "atoms_ang": ["Si 0.000 0.000 0.000", "C 1.077 1.077 1.077"]}}, "path_r2SCAN": {"columns": ["strain_percent", "stress_GPa", "enthalpy_meV_per_atom", "volume_change_percent", "strain_along_x_percent", "strain_along_y_percent", "the_Si–C_bond_that_stretches_most_ang", "gap_eV"], "rows": ["0.0 | 0.0 | 0.0 | 0.0 | 0.0 | 0.0 | 1.865 | 1.7", "1.0 | 3.65 | 1.1 | 0.5 | -0.3 | -0.3 | 1.868 | 1.63", "2.5 | 9.34 | 7.1 | 1.2 | -0.6 | -0.6 | 1.873 | 1.54", "5.0 | 19.3 | 28.9 | 2.5 | -1.2 | -1.2 | 1.882 | 1.38", "7.5 | 29.6 | 65.8 | 4.0 | -1.6 | -1.6 | 1.893 | 1.22", "10.0 | 40.1 | 118.1 | 5.6 | -2.0 | -2.0 | 1.905 | 1.07", "12.5 | 50.5 | 185.6 | 7.3 | -2.3 | -2.3 | 1.918 | 0.92", "15.0 | 60.6 | 268.0 | 9.2 | -2.6 | -2.6 | 1.933 | 0.77", "17.5 | 70.3 | 364.7 | 11.2 | -2.7 | -2.7 | 1.948 | 0.62", "20.0 | 79.3 | 474.9 | 13.4 | -2.8 | -2.8 | 1.965 | 0.48", "22.5 | 87.8 | 597.9 | 15.5 | -2.9 | -2.9 | 1.981 | 0.34", "25.0 | 95.2 | 732.4 | 17.9 | -2.9 | -2.9 | 2.0 | 0.21", "27.5 | 101.7 | 877.3 | 20.5 | -2.8 | -2.8 | 2.019 | 0.0", "30.0 | 107.0 | 1031.2 | 23.2 | -2.7 | -2.7 | 2.039 | 0.0", "32.5 | 110.2 | 1192.3 | 26.1 | -2.4 | -2.4 | 2.06 | 0.0", "35.0 | 111.2 | 1356.4 | 27.9 | -2.7 | -2.7 | 2.076 | 0.0", "37.5 | 109.6 | 1519.1 | 29.6 | -2.9 | -2.9 | 2.092 | 0.0", "40.0 | 106.0 | 1675.8 | 30.1 | -3.6 | -3.6 | 2.104 | 0.0"]}, "tests_of_stability_r2SCAN": {"columns": ["strain_percent", "lowest_phonon", "stiffness_of_the_softest_long_wave_GPa"], "rows": ["30.0 | 5.31 THz at q = (0, 0.5, -0.5) | 13.4"]}, "path_PBEsol_strain_percent_and_stress_GPa": "0.0 0.04; 1.0 3.33; 2.5 8.53; 5.0 17.7; 7.5 27.3; 10.0 37.2; 12.5 47.1; 15.0 56.8; 17.5 66.1; 20.0 74.8; 22.5 82.9; 25.0 90.2; 27.5 96.6; 30.0 101.2; 32.5 102.9; 35.0 102.0; 37.5 99.3", "path_RPBE_strain_percent_and_stress_GPa": "0.0 0.0; 1.0 3.31; 2.5 8.48; 5.0 17.5; 7.5 26.9; 10.0 36.5; 12.5 45.9; 15.0 55.2; 17.5 63.9; 20.0 72.1; 22.5 79.7; 25.0 86.4; 27.5 92.0; 30.0 96.3; 32.5 98.2; 35.0 97.7; 37.5 95.2", "at_the_highest_stress_r2SCAN": {"space_group": "I-4m2 (119)", "stresses_xx_yy_zz_yz_xz_xy_GPa_tension_positive": [0.01, 0.01, 111.2, 0.0, 0.0, 0.0], "bonds_in_the_cell_with_their_lengths_unstrained_and_here_ang": ["4 Si–C: 1.87 to 2.08"], "structure": {"cell_ang": [[2.096, 2.096, 0.0], [0.0, 2.096, 2.907], [2.096, 0.0, 2.907]], "atoms_ang": ["Si 0.000 0.000 0.000", "C 1.048 1.048 1.454"]}}, "gaps_there_on_HSE06's_mesh_eV": {"HSE06": 0.0, "r2SCAN": 0.0}, "run_times": ["r²SCAN relaxation of the crystal, in VASP, 2 runs (2 atoms): 50 to 84 s each on 16 vCPUs (Intel Xeon).", "r²SCAN relaxations along the path, in VASP (2 atoms): 533 s on 16 vCPUs (Intel Xeon).", "r²SCAN single point at the peak, and a trial of moments, in VASP (2 atoms): 169 s on 16 vCPUs (AMD EPYC).", "HSE06 single point at the peak, in VASP (2 atoms): 98 s on 32 vCPUs (AMD EPYC).", "r²SCAN single point at the peak, in VASP (2 atoms): 9 s on 16 vCPUs (Intel Xeon).", "r²SCAN phonons and stiffness of the unstrained crystal, in VASP (32 atoms): 985 s on 32 vCPUs (AMD EPYC).", "r²SCAN phonons and stiffness of the strained crystal, in VASP (32 atoms): 912 s on 32 vCPUs (AMD EPYC).", "PBEsol relaxation of the crystal, in VASP (2 atoms): 25 s on 16 vCPUs (AMD EPYC).", "PBEsol relaxations along the path, in VASP (2 atoms): 284 s on 16 vCPUs (Intel Xeon).", "RPBE relaxation of the crystal, in VASP (2 atoms): 19 s on 16 vCPUs (Intel Xeon).", "RPBE relaxations along the path, in VASP (2 atoms): 382 s on 16 vCPUs (AMD EPYC)."]}